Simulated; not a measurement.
{"formula": "MnNb3Te6", "space_group": "P6_322", "property": "orbital make-up of the electronic states", "method": {"name": "r²SCAN+rVV10, with Löwdin's projections of the states", "program": "our DFT code", "known_error": "In our tests on 61 crystals, our DFT code and VASP agreed within 0.05 eV on a centre and 1 point on a share nine times in ten, but another choice of orbitals often changes a share by 10 to 60% of itself, and typically moves a centre by 0.1 eV, or by 0.3 for an early metal's d and 0.7 for a metal's p."}, "notes": ["Our DFT code projects the states on free atoms' orbitals, made orthogonal by Löwdin's method, and our own script averages over energy, so counts and shares are approximate.", "A shell's centre is the mean energy of the middle 80% of its filled states, over all its element's atoms, and its marks are the means around their 10% and 90% points. Its count includes its share of the bonds, so a formally empty shell has one too.", "Energies are from the Fermi level, and states are counted down to −12 eV, or −17 for Nb 4d, Te 5s and Te 5p. A shell may have gaps between its marks, so its centre is a mean and needn't be a level. Weight in a distant band can pull a mark far out, and the centre too.", "Densities of states are of both spins, and are converged to about 5%, except beside narrow peaks and in dips. Those at the Fermi level are averaged over about 0.1 eV, so beside a steep edge they take in its tail.", "The rest of the states lies in shells that aren't named, such as most elements' outer s, or in no orbital, as between the atoms. Most metals' empty p shells aren't projected on, so their neighbours' counts and shares take in part of that weight.", "These states are calculated without spin–orbit coupling, which would split Te 5p.", "The remaining notes are on the crystal's structure and ground state.", "r²SCAN+rVV10 can give a metal moments that are too large, or that the real one lacks, and can choose the wrong order."], "values": {"filled_shells": {"Mn 3d": {"electrons_per_atom": 5.5, "centre_eV": -3.53, "lower_mark_eV": -4.8, "upper_mark_eV": -1.5}, "Nb 4d": {"electrons_per_atom": 4.4, "centre_eV": -2.26, "lower_mark_eV": -6.7, "upper_mark_eV": -0.3}, "Te 5s": {"electrons_per_atom": 1.7, "centre_eV": -11.58, "lower_mark_eV": -12.4, "upper_mark_eV": -8.5}, "Te 5p": {"electrons_per_atom": 4.3, "centre_eV": -3.27, "lower_mark_eV": -5.3, "upper_mark_eV": -1.2}}, "states_at_the_fermi_level_per_eV_per_atom": 0.45, "mean_states_per_eV_per_atom_in_ranges_from_the_fermi_level": {"−1.5 to 0 eV": 0.61, "−0.3 to 0 eV": 0.59, "0 to 0.3 eV": 0.28, "0 to 1.5 eV": 0.34}, "shares_at_the_fermi_level_percent": {"Nb 4d": 71, "Te 5p": 20, "Mn 3d": 4, "Te 5s": 2, "the rest": 4}, "states_at_the_fermi_level_per_eV_per_atom_of_its_element": {"Mn 3d": 0.17, "Nb 4d": 1.05, "Te 5s": 0.013, "Te 5p": 0.15}}, "structure": {"cell": {"a": 6.503, "c": 13.838}, "sites": [["Mn", "2c", "1/3", "2/3", 0.25], ["Nb", "2a", 0, 0, 0], ["Nb", "4f", "1/3", "2/3", 0.003], ["Te", "12i", 0.0107, 0.335, 0.6286]], "relaxed_in": "r²SCAN+rVV10", "starting_structure": "a guess, made by putting other elements into another crystal's structure, and relaxing or resizing it with learned potentials"}, "ground_state": {"method": "r²SCAN+rVV10", "program": "our DFT code", "energy_above_hull_meV_per_atom": 10, "magnetic_order": "antiferromagnetic"}, "notes_on_the_results": {"notes": ["Within 1.5 eV of the Fermi level the density of states, per eV and atom and averaged over about 0.1 eV, is highest (1.03) at +1.35 eV. Unaveraged, it is under 0.002, as in a gap or a very light band, from about +0.63 to +0.93 eV."]}, "run_times": {"this_property": ["Our DFT code, r²SCAN+rVV10 single point with density of states (40 atoms, 72 k-points, 300-point k-mesh for the density of states, spin-polarised): 12 min on 16 vCPUs (AMD EPYC)."]}}